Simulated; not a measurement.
{"series": "The (101) films of MoSi2 (C11b) with both faces ending in Si that, as cut, lies 0.99 Å above the next layer, of Mo, with F on the upper face", "what_changes": "the thickness", "about": "These values are gathered from the members' own records, and the series may have further members that aren't given here. A pair of members is compared in the methods that have both. The methods disagree on it if two put it in opposite orders, each by more than any stated margin, and it's otherwise too close to tell if one is within that margin. Signs are counted likewise. A percentage is null where the mean size is within the margin. Agreement between methods doesn't show that they're right.", "quantities": [{"quantity": "the ballistic conductance per area along [010], in 1/(fΩ m²)", "methods_and_checks": ["Plane-wave DFT in VASP, for perfect, free-standing cuts through the crystal, relaxed in r²SCAN, and scaled to each other method's lattice. The cover has one atom in each repeat of the bare film, or 7.4 per nm². It's perfectly ordered, so it changes the bands but scatters nothing. Its atoms lie 3.2 Å apart, in rows that are 4.2 Å apart and run at 0° to [010] and 69° to [1-1-1]. Sizes are nominal. The ballistic conductance counts the open channels at 300 K, and isn't a resistivity. It hasn't been checked against measurements."], "members": [{"member": "0.59 nm, of Mo2FSi4", "r²SCAN": 0.396, "PBEsol": 0.393, "RPBE": 0.383}, {"member": "1.19 nm, of Mo4FSi8", "r²SCAN": 0.283, "PBEsol": 0.307, "RPBE": 0.286}], "agreement": {"margin": 0.003, "all methods": {"on_each_member's_sign": {"agree": 2, "disagree": 0}, "on_each_pair's_order": {"agree": 1, "disagree": 0}}, "PBEsol against r²SCAN": {"on_each_member's_sign": {"agree": 2, "disagree": 0}, "on_each_pair's_order": {"agree": 1, "disagree": 0}, "mean_difference": 0.0105, "mean_absolute_difference_as_percent_of_the_mean_size": 4.0, "mean_absolute_difference_in_changes_between_members_as_percent_of_their_mean_size": 23.9}, "RPBE against r²SCAN": {"on_each_member's_sign": {"agree": 2, "disagree": 0}, "on_each_pair's_order": {"agree": 1, "disagree": 0}, "mean_difference": -0.005, "mean_absolute_difference_as_percent_of_the_mean_size": 2.4, "mean_absolute_difference_in_changes_between_members_as_percent_of_their_mean_size": 14.2}}}, {"quantity": "the ballistic conductance per area along [1-1-1], in 1/(fΩ m²)", "methods_and_checks": ["Plane-wave DFT in VASP, for perfect, free-standing cuts through the crystal, relaxed in r²SCAN, and scaled to each other method's lattice. The cover has one atom in each repeat of the bare film, or 7.4 per nm². It's perfectly ordered, so it changes the bands but scatters nothing. Its atoms lie 3.2 Å apart, in rows that are 4.2 Å apart and run at 0° to [010] and 69° to [1-1-1]. Sizes are nominal. The ballistic conductance counts the open channels at 300 K, and isn't a resistivity. It hasn't been checked against measurements."], "members": [{"member": "0.59 nm, of Mo2FSi4", "r²SCAN": 0.366, "PBEsol": 0.365, "RPBE": 0.356}, {"member": "1.19 nm, of Mo4FSi8", "r²SCAN": 0.231, "PBEsol": 0.247, "RPBE": 0.235}], "agreement": {"margin": 0.004, "all methods": {"on_each_member's_sign": {"agree": 2, "disagree": 0}, "on_each_pair's_order": {"agree": 1, "disagree": 0}}, "PBEsol against r²SCAN": {"on_each_member's_sign": {"agree": 2, "disagree": 0}, "on_each_pair's_order": {"agree": 1, "disagree": 0}, "mean_difference": 0.0075, "mean_absolute_difference_as_percent_of_the_mean_size": 2.8, "mean_absolute_difference_in_changes_between_members_as_percent_of_their_mean_size": 12.6}, "RPBE against r²SCAN": {"on_each_member's_sign": {"agree": 2, "disagree": 0}, "on_each_pair's_order": {"agree": 1, "disagree": 0}, "mean_difference": -0.003, "mean_absolute_difference_as_percent_of_the_mean_size": 2.3, "mean_absolute_difference_in_changes_between_members_as_percent_of_their_mean_size": 10.4}}}, {"quantity": "the adsorption energy over half a molecule, in eV", "methods_and_checks": ["Plane-wave DFT in VASP, for perfect, free-standing cuts through the crystal, relaxed in r²SCAN, and scaled to each other method's lattice. The cover has one atom in each repeat of the bare film, or 7.4 per nm². It's perfectly ordered, so it changes the bands but scatters nothing. Its atoms lie 3.2 Å apart, in rows that are 4.2 Å apart and run at 0° to [010] and 69° to [1-1-1]. Sizes are nominal. The ballistic conductance counts the open channels at 300 K, and isn't a resistivity. It hasn't been checked against measurements."], "members": [{"member": "0.59 nm, of Mo2FSi4", "r²SCAN": -4.23, "PBEsol": -4.02, "RPBE": -3.75}, {"member": "1.19 nm, of Mo4FSi8", "r²SCAN": -4.23, "PBEsol": -4.0, "RPBE": -3.73}], "agreement": {"margin": 0.03, "all methods": {"on_each_member's_sign": {"agree": 2, "disagree": 0}, "on_each_pair's_order": {"agree": 0, "disagree": 0, "too_close_to_tell": 1}}, "PBEsol against r²SCAN": {"on_each_member's_sign": {"agree": 2, "disagree": 0}, "on_each_pair's_order": {"agree": 0, "disagree": 0, "too_close_to_tell": 1}, "mean_difference": 0.22, "mean_absolute_difference_as_percent_of_the_mean_size": 5.2, "mean_absolute_difference_in_changes_between_members_as_percent_of_their_mean_size": null}, "RPBE against r²SCAN": {"on_each_member's_sign": {"agree": 2, "disagree": 0}, "on_each_pair's_order": {"agree": 0, "disagree": 0, "too_close_to_tell": 1}, "mean_difference": 0.49, "mean_absolute_difference_as_percent_of_the_mean_size": 11.6, "mean_absolute_difference_in_changes_between_members_as_percent_of_their_mean_size": null}}}]}